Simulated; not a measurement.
{"formula": "Au13Zn3", "space_group": "P4mm", "property": "Bader charges", "method": {"name": "r²SCAN, with Bader's analysis of the density", "program": "our DFT code", "known_error": "In our tests on over 100 crystals, our DFT code's and VASP's mean charges of an element differed by 0.01 e in the median, and by about 0.3 e at most, in perchlorates, where our DFT code's match a calculation with all the electrons."}, "notes": ["Sites are numbered by element in the order of the structure's list, and are given only where an element's atoms differ by 0.05 e or more.", "A Bader charge is not an oxidation state: in a salt it's usually smaller, and in an alloy it also counts how the atoms share the space.", "Our own script averages the atoms' charges, and gives any maximum of the density on a bond between two like atoms of a non-metal or metalloid to those atoms.", "Electrons between the atoms, as in an electride, count as an atom's unless the density has a maximum there.", "The values leave out spin–orbit coupling."], "values": {"mean_charges_e": {"Au": -0.16, "Zn": 0.71}, "charges_of_unlike_sites_e": {"Au1": -0.24, "Au2": -0.22, "Au3": -0.03, "Au4": -0.03, "Au5": -0.23, "Au6": -0.21, "Au7": -0.12, "Au8": -0.12, "Au9": -0.24}, "mean_basin_volumes_Å3": {"Au": 18.1, "Zn": 11.5}}, "structure": {"cell": {"a": 4.037, "c": 16.574}, "sites": [["Au", "1a", 0, 0, 0], ["Au", "1a", 0, 0, 0.2431], ["Au", "1a", 0, 0, 0.4939], ["Au", "1b", 0.5, 0.5, 0.5005], ["Au", "1b", 0.5, 0.5, 0.7498], ["Au", "2c", 0.5, 0, 0.1215], ["Au", "2c", 0.5, 0, 0.3665], ["Au", "2c", 0.5, 0, 0.6279], ["Au", "2c", 0.5, 0, 0.874], ["Zn", "1a", 0, 0, 0.7505], ["Zn", "1b", 0.5, 0.5, 0.2484], ["Zn", "1b", 0.5, 0.5, 0.9927]], "relaxed_in": "r²SCAN", "starting_structure": "a guess, made by putting other elements into another crystal's structure, and relaxing or resizing it with learned potentials"}, "ground_state": {"method": "r²SCAN", "program": "our DFT code", "energy_above_hull_meV_per_atom": 12, "magnetic_order": "none"}, "run_times": {"this_property": ["Our DFT code, r²SCAN single point with Bader charges (16 atoms, 324 k-points): 2.3 min on 4 vCPUs (Intel Xeon)."]}}